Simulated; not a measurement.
{"series": "Rh clusters on Si(100)-(2×1), with one Cl on each dimer atom", "what_changes": "the number of atoms", "about": "These values are gathered from the members' own records, and the series may have further members that aren't given here. A pair of members is compared in the methods that have both. The methods disagree on it if two put it in opposite orders, each by more than any stated margin, and it's otherwise too close to tell if one is within that margin. Signs are counted likewise. A percentage is null where the mean size is within the margin. Agreement between methods doesn't show that they're right.", "quantities": [{"quantity": "energy per atom over the bulk metal, in eV", "methods_and_checks": ["Slab DFT in our DFT code, on the lowest flat and heaped clusters that a search with learned potentials and DFT found. Each semilocal method relaxed those, and any hybrid's or VASP's values are single points. A positive binding is a gain. One that breaks or much stretches a bond of the slab counts as reacted, and is used only where no other was found, or where most clusters react. A cluster is heaped if an atom sits on top of others, or stands over 1.2 Å above one and clearly further from the slab, so an upright one counts. Any other is called flat, and can be tilted, puckered or even three-dimensional. Either may be a saddle. This method missed our own marks against measurements. In r²SCAN+rVV10, dimers' binding on metals had a median error of 47% (0.09 eV; always guessing the measured median gives 34%), too strong in 6 of 14, with the right sign in 10 of 11 changes over 0.1 eV. Lone atoms' binding, nearly all on metals, had a median error of 26% (0.53 eV; always guessing the measured median gives 15%), too strong in 21 of 26, with the right sign in 48 of 62 changes over 0.1 eV. Whether the flat cluster of six is the lower gave the observed wetting in 50 of 59 pairs, and wrongly said 'wets' in 9 and 'does not wet' in 0, while guessing that metals alone are wetted gets 50. No nitride, silica or passivated face was among these. The search can miss a form's lowest cluster, and the slab, its mesh or a sheet's cell can be too small. A search of twice the effort from another seed, on 25 random pairs whose surface mostly stays intact, ended over 0.1 eV lower for 8 of 129 structures and as much higher for 1 (by at most 1.2 eV, or 11% of that one's binding against free atoms). It found 6 forms that the first hadn't, and missed 3. With a denser mesh (and a metal one layer thicker) or a wider sheet, the binding per atom of 12 clusters of four against free atoms moved by at most 0.09 eV (2%). Heaped less flat moved by at most 0.11 eV (10% of its mean size), but for one case whose new search missed the lowest heap, by 2.0 eV."], "members": [{"member": "2 atoms", "note": "The cluster that the energies use lies wholly beneath the slab's top layer, so they say nothing of how the metal binds to this surface or wets it. The surface reacts, and a lower structure may well have been missed.", "r²SCAN+rVV10": 0.53, "PBEsol": 0.35, "rev-vdW-DF2": 0.63}, {"member": "3 atoms", "note": "The cluster that the energies use lies wholly beneath the slab's top layer, so they say nothing of how the metal binds to this surface or wets it. The surface reacts, and a lower structure may well have been missed.", "r²SCAN+rVV10": 0.29, "PBEsol": 0.06, "rev-vdW-DF2": 0.33}], "agreement": {"margin": 0.04, "all methods": {"on_each_member's_sign": {"agree": 2, "disagree": 0}, "on_each_pair's_order": {"agree": 1, "disagree": 0}}, "PBEsol against r²SCAN+rVV10": {"on_each_member's_sign": {"agree": 2, "disagree": 0}, "on_each_pair's_order": {"agree": 1, "disagree": 0}, "mean_difference": -0.205, "mean_absolute_difference_as_percent_of_the_mean_size": 50.0, "mean_absolute_difference_in_changes_between_members_as_percent_of_their_mean_size": 20.8}, "rev-vdW-DF2 against r²SCAN+rVV10": {"on_each_member's_sign": {"agree": 2, "disagree": 0}, "on_each_pair's_order": {"agree": 1, "disagree": 0}, "mean_difference": 0.07, "mean_absolute_difference_as_percent_of_the_mean_size": 17.1, "mean_absolute_difference_in_changes_between_members_as_percent_of_their_mean_size": 25.0}}}]}